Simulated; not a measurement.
{"series": "The 180° wall on (10-10), the zigzag inversion boundary IDB*, in GaN, on its own relaxed lattice, with a defect at (0.333, 0.667, 0) and (0.333, 0.667, −0.5) of the non-polar parent's cell, in a supercell of 216 sites", "what_changes": "the defect", "about": "These values are gathered from the members' own records, and the series may have further members that aren't given here. A pair of members is compared in the methods that have both. The methods disagree on it if two put it in opposite orders, each by more than any stated margin, and it's otherwise too close to tell if one is within that margin. Signs are counted likewise. A percentage is null where the mean size is within the margin. Agreement between methods doesn't show that they're right.", "quantities": [{"quantity": "the defect's binding energy to the wall, in eV", "methods_and_checks": ["Plane-wave PAW DFT at 0 K in the DFT code. The structures are r²SCAN+rVV10's, and the other methods are single points on those, scaled to their own lattices. No measured binding energy was found. In cells of 1.5 to 2.25 times the area, those of 54 cases in wurtzites changed on average by 7% of their mean size (one more took another form), three in PbTiO₃ by 27% and nine in HfO₂ by 23%."], "members": [{"member": "Mg in place of Ga paired with O in place of N, neutral", "r²SCAN+rVV10": -0.032, "r²SCAN": -0.033, "PBEsol": -0.03, "LDA": -0.031, "HSE06": -0.033}, {"member": "Sc in place of Ga paired with O in place of N, with a charge of +1", "r²SCAN+rVV10": -0.018, "r²SCAN": -0.018, "PBEsol": -0.017, "LDA": -0.017, "HSE06": -0.018}, {"member": "Sc in place of Ga paired with a vacancy of N, with a charge of +1", "r²SCAN+rVV10": 0.413, "r²SCAN": 0.404, "PBEsol": 0.395, "LDA": 0.416, "HSE06": 0.417}, {"member": "a vacancy of Ga paired with O in place of N, with a charge of −2", "note": "Deep in A the defect shifted 1 of the rows beside it by over a third of a reversal. ", "r²SCAN+rVV10": 0.175, "r²SCAN": 0.167, "PBEsol": 0.169, "LDA": 0.177, "HSE06": 0.165}], "agreement": {"margin": 0.02, "all methods": {"on_each_member's_sign": {"agree": 3, "disagree": 0, "too_close_to_tell": 1}, "on_each_pair's_order": {"agree": 5, "disagree": 0, "too_close_to_tell": 1}}, "r²SCAN against r²SCAN+rVV10": {"on_each_member's_sign": {"agree": 3, "disagree": 0, "too_close_to_tell": 1}, "on_each_pair's_order": {"agree": 5, "disagree": 0, "too_close_to_tell": 1}, "mean_difference": -0.0045, "mean_absolute_difference_as_percent_of_the_mean_size": 2.8, "mean_absolute_difference_in_changes_between_members_as_percent_of_their_mean_size": 2.2}, "PBEsol against r²SCAN+rVV10": {"on_each_member's_sign": {"agree": 3, "disagree": 0, "too_close_to_tell": 1}, "on_each_pair's_order": {"agree": 5, "disagree": 0, "too_close_to_tell": 1}, "mean_difference": -0.00525, "mean_absolute_difference_as_percent_of_the_mean_size": 4.2, "mean_absolute_difference_in_changes_between_members_as_percent_of_their_mean_size": 4.4}, "LDA against r²SCAN+rVV10": {"on_each_member's_sign": {"agree": 3, "disagree": 0, "too_close_to_tell": 1}, "on_each_pair's_order": {"agree": 5, "disagree": 0, "too_close_to_tell": 1}, "mean_difference": 0.00175, "mean_absolute_difference_as_percent_of_the_mean_size": 1.1, "mean_absolute_difference_in_changes_between_members_as_percent_of_their_mean_size": 0.5}, "HSE06 against r²SCAN+rVV10": {"on_each_member's_sign": {"agree": 3, "disagree": 0, "too_close_to_tell": 1}, "on_each_pair's_order": {"agree": 5, "disagree": 0, "too_close_to_tell": 1}, "mean_difference": -0.00175, "mean_absolute_difference_as_percent_of_the_mean_size": 2.4, "mean_absolute_difference_in_changes_between_members_as_percent_of_their_mean_size": 2.8}}}, {"quantity": "the barrier of the step through the defect, as the mean of its two directions, less the clean wall's, in eV", "methods_and_checks": ["Plane-wave PAW DFT at 0 K in the DFT code. The structures are r²SCAN+rVV10's, and the other methods are single points on those, scaled to their own lattices. These barriers are for a periodic cell, and none has been checked against a measurement. In AlN eight defects' effects on one changed by 100% of their mean size, on average, in a cell of twice the area. The wall was held flat, so that all the rows of atoms in one plane reverse together. A wall that moves row by row meets lower barriers."], "members": [{"member": "Mg in place of Ga paired with O in place of N, neutral", "r²SCAN+rVV10": -0.19, "r²SCAN": -0.176, "PBEsol": -0.184, "LDA": -0.208, "HSE06": -0.171}, {"member": "Sc in place of Ga paired with O in place of N, with a charge of +1", "r²SCAN+rVV10": -0.107, "r²SCAN": -0.093, "PBEsol": -0.134, "LDA": -0.145, "HSE06": -0.08}, {"member": "Sc in place of Ga paired with a vacancy of N, with a charge of +1", "r²SCAN+rVV10": -0.164, "r²SCAN": -0.164, "PBEsol": -0.23, "LDA": -0.238, "HSE06": -0.138}, {"member": "a vacancy of Ga paired with O in place of N, with a charge of −2", "note": "Deep in A the defect shifted 1 of the rows beside it by over a third of a reversal. ", "r²SCAN+rVV10": -1.019, "r²SCAN": -1.013, "PBEsol": -0.972, "LDA": -1.027, "HSE06": -1.023}], "agreement": {"margin": 0.02, "all methods": {"on_each_member's_sign": {"agree": 4, "disagree": 0}, "on_each_pair's_order": {"agree": 5, "disagree": 1}}, "r²SCAN against r²SCAN+rVV10": {"on_each_member's_sign": {"agree": 4, "disagree": 0}, "on_each_pair's_order": {"agree": 5, "disagree": 0, "too_close_to_tell": 1}, "mean_difference": 0.0085, "mean_absolute_difference_as_percent_of_the_mean_size": 2.3, "mean_absolute_difference_in_changes_between_members_as_percent_of_their_mean_size": 1.8}, "PBEsol against r²SCAN+rVV10": {"on_each_member's_sign": {"agree": 4, "disagree": 0}, "on_each_pair's_order": {"agree": 5, "disagree": 1}, "mean_difference": -0.01, "mean_absolute_difference_as_percent_of_the_mean_size": 9.9, "mean_absolute_difference_in_changes_between_members_as_percent_of_their_mean_size": 13.5}, "LDA against r²SCAN+rVV10": {"on_each_member's_sign": {"agree": 4, "disagree": 0}, "on_each_pair's_order": {"agree": 5, "disagree": 1}, "mean_difference": -0.0345, "mean_absolute_difference_as_percent_of_the_mean_size": 9.3, "mean_absolute_difference_in_changes_between_members_as_percent_of_their_mean_size": 7.9}, "HSE06 against r²SCAN+rVV10": {"on_each_member's_sign": {"agree": 4, "disagree": 0}, "on_each_pair's_order": {"agree": 6, "disagree": 0}, "mean_difference": 0.017, "mean_absolute_difference_as_percent_of_the_mean_size": 5.1, "mean_absolute_difference_in_changes_between_members_as_percent_of_their_mean_size": 3.6}}}, {"quantity": "the highest climb to pass the defect, in the harder direction, less the clean wall's barrier, in eV", "methods_and_checks": ["Plane-wave PAW DFT at 0 K in the DFT code. The structures are r²SCAN+rVV10's, and the other methods are single points on those, scaled to their own lattices. These barriers are for a periodic cell, and none has been checked against a measurement. In AlN eight defects' effects on one changed by 100% of their mean size, on average, in a cell of twice the area. The wall was held flat, so that all the rows of atoms in one plane reverse together. A wall that moves row by row meets lower barriers."], "members": [{"member": "Mg in place of Ga paired with O in place of N, neutral", "r²SCAN+rVV10": 0.479, "r²SCAN": 0.477, "PBEsol": 0.451, "LDA": 0.47, "HSE06": 0.495}, {"member": "Sc in place of Ga paired with O in place of N, with a charge of +1", "r²SCAN+rVV10": 0.307, "r²SCAN": 0.301, "PBEsol": 0.29, "LDA": 0.309, "HSE06": 0.298}, {"member": "Sc in place of Ga paired with a vacancy of N, with a charge of +1", "r²SCAN+rVV10": 0.473, "r²SCAN": 0.446, "PBEsol": 0.428, "LDA": 0.477, "HSE06": 0.434}, {"member": "a vacancy of Ga paired with O in place of N, with a charge of −2", "note": "Deep in A the defect shifted 1 of the rows beside it by over a third of a reversal. ", "r²SCAN+rVV10": 1.324, "r²SCAN": 1.297, "PBEsol": 1.229, "LDA": 1.297, "HSE06": 1.294}], "agreement": {"margin": 0.02, "all methods": {"on_each_member's_sign": {"agree": 4, "disagree": 0}, "on_each_pair's_order": {"agree": 5, "disagree": 0, "too_close_to_tell": 1}}, "r²SCAN against r²SCAN+rVV10": {"on_each_member's_sign": {"agree": 4, "disagree": 0}, "on_each_pair's_order": {"agree": 5, "disagree": 0, "too_close_to_tell": 1}, "mean_difference": -0.0155, "mean_absolute_difference_as_percent_of_the_mean_size": 2.4, "mean_absolute_difference_in_changes_between_members_as_percent_of_their_mean_size": 3.1}, "PBEsol against r²SCAN+rVV10": {"on_each_member's_sign": {"agree": 4, "disagree": 0}, "on_each_pair's_order": {"agree": 5, "disagree": 0, "too_close_to_tell": 1}, "mean_difference": -0.0462, "mean_absolute_difference_as_percent_of_the_mean_size": 7.2, "mean_absolute_difference_in_changes_between_members_as_percent_of_their_mean_size": 8.2}, "LDA against r²SCAN+rVV10": {"on_each_member's_sign": {"agree": 4, "disagree": 0}, "on_each_pair's_order": {"agree": 5, "disagree": 0, "too_close_to_tell": 1}, "mean_difference": -0.0075, "mean_absolute_difference_as_percent_of_the_mean_size": 1.6, "mean_absolute_difference_in_changes_between_members_as_percent_of_their_mean_size": 3.4}, "HSE06 against r²SCAN+rVV10": {"on_each_member's_sign": {"agree": 4, "disagree": 0}, "on_each_pair's_order": {"agree": 5, "disagree": 0, "too_close_to_tell": 1}, "mean_difference": -0.0155, "mean_absolute_difference_as_percent_of_the_mean_size": 3.6, "mean_absolute_difference_in_changes_between_members_as_percent_of_their_mean_size": 6.1}}}]}